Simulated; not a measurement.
{"formula": "La4SiSb2", "space_group": "I-42d", "property": "Bader charges", "method": {"name": "r²SCAN+rVV10, with Bader's analysis of the density", "program": "our DFT code", "known_error": "In our tests on over 100 crystals, our DFT code's and VASP's mean charges of an element differed by 0.01 e in the median, and by about 0.3 e at most, in perchlorates, where our DFT code's match a calculation with all the electrons."}, "notes": ["A Bader charge is not an oxidation state: in a salt it's usually smaller, and in an alloy it also counts how the atoms share the space.", "Our own script averages the atoms' charges, and gives any maximum of the density on a bond between two like atoms of a non-metal or metalloid to those atoms.", "Electrons between the atoms, as in an electride, count as an atom's unless the density has a maximum there.", "The values leave out spin–orbit coupling."], "caution": "The crystal's structure or ground state is in some doubt; see the notes after the results.", "structure": {"cell": {"a": 9.505, "c": 9.678}, "sites": [["La", "16e", 0.069, 0.1913, 0.2966], ["Si", "4a", 0, 0, 0], ["Sb", "8d", 0.3842, 0.25, 0.125]], "relaxed_in": "r²SCAN+rVV10", "starting_structure": "a guess, made by putting other elements into another crystal's structure, and relaxing or resizing it with learned potentials"}, "values": {"mean_charges_e": {"La": 1.33, "Si": -1.94, "Sb": -1.7}, "mean_basin_volumes_Å3": {"La": 25.3, "Si": 35.6, "Sb": 40.9}}, "ground_state": {"method": "r²SCAN+rVV10", "program": "our DFT code", "energy_above_hull_meV_per_atom": 7, "magnetic_order": "ferromagnetic", "kind_of_order_is_decided_in_this_method": false}, "notes_on_the_results": {"notes": ["The remaining notes are on the crystal's structure and ground state.", "The magnetic order is undecided, since the lowest states are too close to rank with confidence. DFT often gives a metal weak moments that the real one lacks, so this one's may not be real."]}, "run_times": {"this_property": ["Our DFT code, r²SCAN+rVV10 single point with Bader charges (14 atoms, 6×6×6 k-mesh, spin-polarised): 70 s on 16 vCPUs (AMD EPYC)."]}}